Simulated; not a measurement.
{"material": "R-3m Ba₃As₂O₈(01-12) on Pnma LaScO₃(001)", "family": "junctions of semiconductors and insulators", "design": {"substrate": "LaScO3", "film": "Ba3As2O8", "fit": 1}, "method": "One abrupt interface between two stoichiometric slabs in vacuum, at 0 K, with the film strained to the substrate. Indices are on the axes of each space group's standard setting. Each crystal was relaxed beforehand in r²SCAN+rVV10 in VASP. The learned potential PET-MAD ranked its faces and endings, and with D3 chose the arrangement, and but for magnetic metals and some other magnets set the film's thinning and inner displacements and each slab's far face, which DFT holds as they are. r²SCAN+rVV10 in our DFT code (PAW, 480 eV, dipole correction) relaxed up to 6 Å on each side of the interface, and the same atoms of each slab alone, for up to three pairs of endings. The values are those of the pair with the highest work of separation less the cost of its two cuts, which is the potential's less what the bare slabs gain in DFT. Band edges are those of the unstrained bulk crystals in HSE06, plus any spin–orbit shift from r²SCAN in VASP, lined up by the atoms' potentials in each slab's middle, and followed to the interface along any field there.", "check_against_measurements": {"summary": "The valence offsets were compared with published measurements on 103 pairs, whatever face was measured, and the conduction offsets on 40, many of them derived from measured gaps. They were 0.91 and 0.93 eV off (root mean square). Half of the valence offsets were within 0.38 eV, but 19 missed by over 1 eV, and the worst by 3.9 eV. Sorted afterwards, those with a face that is said to be made neutral by a partly filled plane, or with a warning of a field, did no better than predicting no change, and those with a gap of over 6 eV were about 1.2 eV off. The work and the dipole are unchecked. About a fifth of the library was added after this comparison: most of its magnets, ordered alloys and semimetals, every crystal of over 24 atoms, and those with Pr, Nd or a noble gas.", "properties": {"valence offset": {"bar": "missed, with a mean error in a change of 0.92 eV, against a bar of 0.35 and 1.76 for predicting no change", "least_change_taken_as_resolved": "0.95 eV"}, "conduction offset": {"bar": "missed, with a mean error in a change of 0.70 eV, against a bar of 0.35 and 1.42 for predicting no change", "least_change_taken_as_resolved": "0.95 eV"}}}, "known_limit": "Our DFT code often warns that a k-mesh, which is shifted off Γ, lacks the crystal's symmetry. For 107 bulk crystals with that warning, the HSE06 gaps were within 0.1 eV of VASP's. Its effect on the slabs is untested.", "warnings": ["Nothing tests how far the two crystals would react in time, or whether this interface could be grown. Other faces, endings or oxygen contents can give very different values."], "substrate": {"formula": "LaScO3", "space_group": "Pnma", "lattice_lengths_A": [5.786, 8.083, 5.672], "face": "(001)", "cells_in_the_ending": 1, "outer_planes_before_relaxing": "O₂, O at 0.6 Å, La₂Sc₂ at 1.2 Å, O at 1.7 Å", "on_the_relaxed_bare_face": "each element's outermost atom lies at a depth of 0.0 Å for O, 0.6 Å for La and 0.9 Å for Sc", "hse06_gap_eV": 5.84, "r2scan_rvv10_gap_without_spin_orbit_coupling_eV": 4.51, "spin_orbit_coupling_included": true, "bare_ionisation_energy_eV": 6.61, "bare_electron_affinity_eV": 0.77}, "film": {"formula": "Ba3As2O8", "space_group": "R-3m", "lattice_lengths_A": [5.752, 5.752, 21.204], "face": "(01-12)", "cells_in_the_ending": 1, "outer_planes_before_relaxing": "BaO, O at 0.5 Å, As at 1.2 Å, BaO₄ at 2.0 Å", "on_the_relaxed_bare_face": "each element's outermost atom lies at a depth of 0.0 Å for O, 0.5 Å for Ba and 1.2 Å for As", "note": "The lattice lengths are the unstrained crystal's, and the bare levels the strained film's.", "hse06_gap_eV": 6.27, "r2scan_rvv10_gap_without_spin_orbit_coupling_eV": 5.1, "spin_orbit_coupling_included": true, "bare_ionisation_energy_eV": 6.99, "bare_electron_affinity_eV": 0.72}, "fit": "1 cell of Ba₃As₂O₈(01-12) on 1 of LaScO₃(001), with [2-1-10] along [100], in 46.8 Å² and 122 atoms; the film is strained by +3.5% and +0.6% in the plane and −1.1% along its normal", "values": {"valence_offset_eV": -1.2, "conduction_offset_eV": -0.77, "work_of_separation_J_per_m2": 1.25, "shortest_distance_across_A": 2.45, "interface_dipole_eV": -0.82, "alignment": "staggered (type II), with the lower conduction edge in Ba₃As₂O₈ and the higher valence edge in LaScO₃"}, "standard_errors": {}, "definitions": {"valence_offset_eV": "The film's valence edge less the substrate's.", "conduction_offset_eV": "The film's conduction edge less the substrate's.", "work_of_separation_J_per_m2": "The energy to part the interface into two relaxed slabs, with the film still strained.", "shortest_distance_across_A": "The shortest distance between an atom of the substrate and one of the film.", "interface_dipole_eV": "How far joining raises the film's levels against the substrate's, from where a common vacuum level puts them."}, "search": ["the learned potential PET-MAD, with D3's dispersion, relaxed 30 placings of 2 pairs of endings, and has a work of separation of 1.39 J/m² for this one", "LaScO₃ ends, before relaxing and in one cell of its face, in O₂, O at 0.6 Å, La₂Sc₂ at 1.2 Å, O at 1.7 Å", "Ba₃As₂O₈ ends, before relaxing and in one cell of its face, in BaO, O at 0.5 Å, As at 1.2 Å, BaO₄ at 2.0 Å"], "other_endings": ["in the same DFT with LaScO₃ ending in O, O at 0.5 Å, O at 1.1 Å, La₂Sc₂ at 1.7 Å (the cut goes through a plane of O₂, and leaves it partly filled, with O), which ranks 0.39 J/m² behind: valence offset −1.16 eV, conduction offset −0.73 eV, dipole −1.18 eV and work of separation 0.96 J/m², with a bare ionisation energy of 7.02 eV for LaScO₃ and O–Sc nearest across (its joined cell's furthest atom, of O, moved 1.28 Å; less sure, for a rearranged joined cell and a rearranged bare slab)"], "bonding": "shortest distance across 2.45 Å (O–Sc, the film's atom first); contacts within 1.17 times their covalent radii and 0.7 Å of both atoms' shortest: O–Sc 2.1 per nm² at 2.45 Å, O–La 4.3 per nm² at 2.50–2.68 Å, Ba–O 4.3 per nm² at 2.57–2.64 Å", "structure": {"cell_A": [[5.786, 0.0, 0.0], [0.0, 8.083, 0.0], [0.0, 0.0, 51.2]], "symbols": "O O O La Sc Sc La O O O O O O La Sc Sc La O O O O O O La Sc Sc La O O O O O O La Sc Sc La O O O O O O La Sc Sc La O O O O O O La Sc Sc La O O O O O O La Sc Sc La O O O O Ba O As O O Ba O O As O Ba O O Ba O As O O Ba O O As O Ba O O Ba O As O O Ba O O As O Ba O O Ba O As O O Ba O O As O Ba O", "substrate_atoms": 70, "positions_from_the_learned_potential_A": [[2.02, 3.92, 6.82], [2.03, 0.13, 6.82], [0.11, 6.06, 7.26], [3.05, 2.03, 7.63], [0.2, 8.04, 7.72], [0.2, 4.09, 7.72], [2.76, 6.07, 7.56], [5.53, 2.02, 7.86], [4.12, 4.44, 8.83], [4.12, 7.68, 8.83], [1.12, 4.36, 9.45], [1.13, 7.76, 9.45], [2.67, 2.02, 9.93], [5.51, 6.06, 10.4], [2.92, 8.08, 10.49], [2.92, 4.04, 10.49], [0.25, 2.02, 10.55], [3.1, 6.06, 11.05], [4.59, 3.58, 11.66], [4.59, 0.46, 11.66], [1.71, 3.61, 12.16], [1.71, 0.43, 12.16], [0.19, 6.06, 12.76], [3.15, 2.02, 13.26], [0.0, 0.0, 13.32], [0.0, 4.04, 13.32], [2.64, 6.06, 13.38], [5.6, 2.02, 13.88], [4.07, 4.47, 14.48], [4.07, 7.66, 14.48], [1.18, 4.47, 15.0], [1.18, 7.66, 15.0], [2.71, 2.02, 15.59], [5.53, 6.06, 16.09], [2.89, 0.0, 16.16], [2.89, 4.04, 16.16], [0.25, 2.02, 16.22], [3.08, 6.06, 16.72], [4.61, 3.61, 17.31], [4.61, 0.43, 17.31], [1.71, 3.61, 17.84], [1.71, 0.43, 17.84], [0.19, 6.06, 18.43], [3.15, 2.02, 18.93], [0.0, 0.0, 18.99], [0.0, 4.04, 18.99], [2.64, 6.06, 19.05], [5.6, 2.02, 19.56], [4.07, 4.47, 20.15], [4.07, 7.66, 20.15], [1.21, 4.47, 20.64], [1.2, 7.67, 20.65], [2.7, 2.02, 21.26], [5.52, 6.07, 21.75], [2.91, 0.02, 21.84], [2.87, 4.02, 21.83], [0.28, 1.97, 21.9], [3.05, 6.06, 22.32], [4.71, 3.76, 22.77], [4.76, 0.23, 22.8], [1.74, 3.63, 23.6], [1.78, 0.4, 23.57], [0.21, 6.02, 24.23], [3.0, 1.99, 25.0], [5.69, 0.03, 24.62], [5.59, 3.98, 24.5], [2.61, 6.09, 24.59], [5.49, 2.02, 24.97], [3.9, 4.34, 25.6], [3.94, 7.82, 25.55], [4.46, 4.05, 44.38], [1.58, 4.71, 43.87], [4.47, 1.25, 43.66], [4.47, 2.85, 43.19], [0.14, 6.38, 42.38], [3.02, 6.38, 42.39], [1.59, 0.64, 42.22], [3.06, 3.09, 42.2], [0.1, 3.09, 42.21], [4.47, 6.56, 41.51], [4.47, 8.08, 40.75], [1.58, 4.79, 40.38], [4.47, 5.34, 40.31], [1.58, 1.84, 39.85], [4.48, 2.44, 39.74], [1.58, 7.19, 39.38], [1.58, 0.63, 38.65], [2.97, 4.17, 38.0], [0.19, 4.16, 38.0], [4.48, 6.52, 37.83], [0.19, 0.8, 37.67], [2.97, 0.8, 37.67], [1.58, 4.33, 37.01], [1.58, 5.85, 36.26], [4.47, 2.56, 35.99], [1.58, 3.13, 35.82], [4.47, 7.73, 35.39], [1.58, 0.21, 35.22], [4.47, 5.02, 34.96], [4.47, 6.52, 34.2], [0.08, 1.97, 33.54], [3.08, 1.97, 33.54], [1.58, 4.33, 33.38], [3.09, 6.69, 33.21], [0.08, 6.69, 33.22], [4.47, 2.14, 32.56], [4.5, 3.66, 31.81], [1.57, 0.38, 31.48], [4.47, 0.93, 31.35], [1.55, 5.58, 30.93], [4.46, 6.09, 30.89], [1.73, 2.81, 30.48], [1.65, 4.34, 29.76], [3.0, 7.77, 28.79], [0.34, 0.19, 28.87], [4.4, 2.27, 28.99], [0.23, 4.46, 28.84], [3.08, 4.62, 28.9], [1.7, 0.23, 27.85], [2.15, 1.77, 27.3], [4.68, 6.15, 27.4], [1.23, 7.37, 26.49]], "relaxed_positions_A": [[2.02, 3.92, 6.82], [2.03, 0.13, 6.82], [0.11, 6.06, 7.26], [3.05, 2.03, 7.63], [0.2, 8.04, 7.72], [0.2, 4.09, 7.72], [2.76, 6.07, 7.56], [5.53, 2.02, 7.86], [4.12, 4.44, 8.83], [4.12, 7.68, 8.83], [1.12, 4.36, 9.45], [1.13, 7.76, 9.45], [2.67, 2.02, 9.93], [5.51, 6.06, 10.4], [2.92, 8.08, 10.49], [2.92, 4.04, 10.49], [0.25, 2.02, 10.55], [3.1, 6.06, 11.05], [4.59, 3.58, 11.66], [4.59, 0.46, 11.66], [1.71, 3.61, 12.16], [1.71, 0.43, 12.16], [0.19, 6.06, 12.76], [3.15, 2.02, 13.26], [0.0, 0.0, 13.32], [0.0, 4.04, 13.32], [2.64, 6.06, 13.38], [5.6, 2.02, 13.88], [4.07, 4.47, 14.48], [4.07, 7.66, 14.48], [1.18, 4.47, 15.0], [1.18, 7.66, 15.0], [2.71, 2.02, 15.59], [5.53, 6.06, 16.09], [2.89, 0.0, 16.16], [2.89, 4.04, 16.16], [0.25, 2.02, 16.22], [3.08, 6.06, 16.72], [4.61, 3.61, 17.31], [4.61, 0.43, 17.31], [1.71, 3.61, 17.84], [1.71, 0.43, 17.84], [0.19, 6.06, 18.43], [3.15, 2.02, 18.93], [0.0, 0.0, 18.99], [0.0, 4.04, 18.99], [2.64, 6.06, 19.05], [5.6, 2.02, 19.56], [4.07, 4.47, 20.15], [4.07, 7.66, 20.15], [1.2, 4.45, 20.66], [1.19, 7.69, 20.67], [2.72, 2.02, 21.29], [5.52, 6.07, 21.75], [2.92, 0.02, 21.84], [2.88, 4.02, 21.83], [0.28, 1.98, 21.89], [3.04, 6.06, 22.32], [4.71, 3.75, 22.8], [4.75, 0.23, 22.84], [1.75, 3.65, 23.62], [1.78, 0.39, 23.59], [0.2, 6.02, 24.27], [3.01, 2.0, 24.99], [5.7, 0.03, 24.63], [5.6, 3.98, 24.52], [2.62, 6.09, 24.58], [5.51, 2.02, 25.01], [3.91, 4.33, 25.63], [3.95, 7.82, 25.59], [4.5, 4.08, 44.37], [1.61, 4.73, 43.86], [4.5, 1.27, 43.65], [4.5, 2.88, 43.18], [0.17, 6.41, 42.37], [3.05, 6.4, 42.37], [1.62, 0.66, 42.21], [3.09, 3.12, 42.19], [0.13, 3.12, 42.2], [4.51, 6.59, 41.5], [4.5, 8.1, 40.73], [1.61, 4.81, 40.36], [4.51, 5.37, 40.3], [1.61, 1.87, 39.84], [4.51, 2.46, 39.73], [1.61, 7.22, 39.36], [1.61, 0.66, 38.64], [3.0, 4.19, 37.98], [0.22, 4.19, 37.98], [4.51, 6.55, 37.82], [0.22, 0.83, 37.66], [3.0, 0.83, 37.66], [1.61, 4.36, 37.0], [1.61, 5.87, 36.25], [4.5, 2.59, 35.97], [1.61, 3.16, 35.8], [4.5, 7.75, 35.38], [1.61, 0.24, 35.21], [4.5, 5.04, 34.95], [4.5, 6.55, 34.18], [0.11, 2.0, 33.53], [3.12, 1.99, 33.53], [1.61, 4.36, 33.36], [3.12, 6.72, 33.2], [0.11, 6.72, 33.2], [4.51, 2.17, 32.54], [4.53, 3.71, 31.85], [1.6, 0.4, 31.45], [4.5, 0.97, 31.33], [1.58, 5.61, 30.94], [4.5, 6.11, 30.84], [1.74, 2.85, 30.55], [1.67, 4.36, 29.79], [3.04, 7.77, 28.83], [0.38, 0.18, 28.91], [4.45, 2.27, 28.92], [0.26, 4.47, 28.87], [3.12, 4.61, 28.95], [1.73, 0.21, 27.87], [2.17, 1.76, 27.33], [4.71, 6.15, 27.38], [1.26, 7.34, 26.53]], "largest_force_eV_per_A": 0.028}, "run_times": ["structure search with the learned potential PET-MAD and D3 (122 atoms): 304 s on 16 vCPUs (Intel Xeon).", "r²SCAN+rVV10 potentials and edges of a bulk crystal in our DFT code, 2 runs (13 to 20 atoms): 8 to 11 s each on 16 vCPUs (AMD EPYC).", "HSE06 band edges of a bulk crystal in our DFT code (20 atoms): 10 s on 60 vCPUs (AMD EPYC).", "HSE06 band edges of a bulk crystal in our DFT code (13 atoms): 15 s on 16 vCPUs (AMD EPYC).", "r²SCAN+rVV10 relaxation of a slab in our DFT code, 5 runs (52 to 122 atoms): 41 to 635 s each on 16 vCPUs (AMD EPYC, Intel Xeon).", "r²SCAN+rVV10 single point of a slab in our DFT code, 5 runs (52 to 122 atoms): 36 to 181 s each on 16 vCPUs (AMD EPYC)."]}